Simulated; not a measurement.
{"series": "Ordered monolayers: R = undec-10-enyl; bare anatase TiO₂(101); 3.45 molecules per nm²", "what_changes": "the head", "about": "These values are gathered from the members' own records, and the series may have further members that aren't given here. A pair of members is compared in the methods that have both. The methods disagree on it if two put it in opposite orders, each by more than any stated margin, and it's otherwise too close to tell if one is within that margin. Signs are counted likewise. A percentage is null where the mean size is within the margin. Agreement between methods doesn't show that they're right.", "quantities": [{"quantity": "the energy of the equation, per molecule, in eV", "methods_and_checks": ["Plane-wave PAW DFT in VASP 6.6.1, at 0 K with no vibrations. rev-vdW-DF2 relaxed the structures, and r²SCAN+rVV10, optB88-vdW and BEEF-vdW are single points on those. These calculations missed our marks against measured monolayers, as their changes of work function are off by 69 to 87%, mostly too negative, and their energies are unchecked. A second, harder search of 55 random layers found a packing over 0.1 eV lower for 3 of them, by up to 0.3 eV (16%). It moved their changes of work function, which depend strongly on the packing, by about 0.14 eV (12%) on average, and by up to 1.6 eV."], "members": [{"member": "R–COOH → RCOO* + H*", "rev-vdW-DF2": -2.06, "r²SCAN+rVV10": -2.23, "optB88-vdW": -2.53, "BEEF-vdW": -1.63}, {"member": "R–PO(OH)₂ → RPO₃H* + H*", "rev-vdW-DF2": -2.91, "r²SCAN+rVV10": -3.13, "optB88-vdW": -3.42, "BEEF-vdW": -2.34}, {"member": "R–SH → RS* + H*", "note": "Protons moved as it relaxed. In each cell the molecules have given none to the face, where by the equation they give 2. The values are of the relaxed structure.", "rev-vdW-DF2": -1.55, "r²SCAN+rVV10": -1.64, "optB88-vdW": -1.99, "BEEF-vdW": -1.16}], "agreement": {"margin": 0.1, "all methods": {"on_each_member's_sign": {"agree": 3, "disagree": 0}, "on_each_pair's_order": {"agree": 3, "disagree": 0}}, "r²SCAN+rVV10 against rev-vdW-DF2": {"on_each_member's_sign": {"agree": 3, "disagree": 0}, "on_each_pair's_order": {"agree": 3, "disagree": 0}, "mean_difference": -0.16, "mean_absolute_difference_as_percent_of_the_mean_size": 7.4, "mean_absolute_difference_in_changes_between_members_as_percent_of_their_mean_size": 9.6}, "optB88-vdW against rev-vdW-DF2": {"on_each_member's_sign": {"agree": 3, "disagree": 0}, "on_each_pair's_order": {"agree": 3, "disagree": 0}, "mean_difference": -0.473, "mean_absolute_difference_as_percent_of_the_mean_size": 21.8, "mean_absolute_difference_in_changes_between_members_as_percent_of_their_mean_size": 5.1}, "BEEF-vdW against rev-vdW-DF2": {"on_each_member's_sign": {"agree": 3, "disagree": 0}, "on_each_pair's_order": {"agree": 3, "disagree": 0}, "mean_difference": 0.463, "mean_absolute_difference_as_percent_of_the_mean_size": 21.3, "mean_absolute_difference_in_changes_between_members_as_percent_of_their_mean_size": 13.2}}}, {"quantity": "the change of work function, in eV", "methods_and_checks": ["Plane-wave PAW DFT in VASP 6.6.1, at 0 K with no vibrations. rev-vdW-DF2 relaxed the structures, and r²SCAN+rVV10, optB88-vdW and BEEF-vdW are single points on those. These calculations missed our marks against measured monolayers, as their changes of work function are off by 69 to 87%, mostly too negative, and their energies are unchecked. A second, harder search of 55 random layers found a packing over 0.1 eV lower for 3 of them, by up to 0.3 eV (16%). It moved their changes of work function, which depend strongly on the packing, by about 0.14 eV (12%) on average, and by up to 1.6 eV."], "members": [{"member": "R–COOH → RCOO* + H*", "rev-vdW-DF2": -0.99, "r²SCAN+rVV10": -0.96, "optB88-vdW": -0.99, "BEEF-vdW": -0.9}, {"member": "R–PO(OH)₂ → RPO₃H* + H*", "rev-vdW-DF2": -0.92, "r²SCAN+rVV10": -0.87, "optB88-vdW": -0.92, "BEEF-vdW": -0.84}, {"member": "R–SH → RS* + H*", "note": "Protons moved as it relaxed. In each cell the molecules have given none to the face, where by the equation they give 2. The values are of the relaxed structure.", "rev-vdW-DF2": -1.35, "r²SCAN+rVV10": -1.38, "optB88-vdW": -1.36, "BEEF-vdW": -1.35}], "agreement": {"margin": 0.3, "all methods": {"on_each_member's_sign": {"agree": 3, "disagree": 0}, "on_each_pair's_order": {"agree": 2, "disagree": 0, "too_close_to_tell": 1}}, "r²SCAN+rVV10 against rev-vdW-DF2": {"on_each_member's_sign": {"agree": 3, "disagree": 0}, "on_each_pair's_order": {"agree": 2, "disagree": 0, "too_close_to_tell": 1}, "mean_difference": 0.0167, "mean_absolute_difference_as_percent_of_the_mean_size": 3.4, "mean_absolute_difference_in_changes_between_members_as_percent_of_their_mean_size": null}, "optB88-vdW against rev-vdW-DF2": {"on_each_member's_sign": {"agree": 3, "disagree": 0}, "on_each_pair's_order": {"agree": 2, "disagree": 0, "too_close_to_tell": 1}, "mean_difference": -0.00333, "mean_absolute_difference_as_percent_of_the_mean_size": 0.3, "mean_absolute_difference_in_changes_between_members_as_percent_of_their_mean_size": null}, "BEEF-vdW against rev-vdW-DF2": {"on_each_member's_sign": {"agree": 3, "disagree": 0}, "on_each_pair's_order": {"agree": 2, "disagree": 0, "too_close_to_tell": 1}, "mean_difference": 0.0567, "mean_absolute_difference_as_percent_of_the_mean_size": 5.2, "mean_absolute_difference_in_changes_between_members_as_percent_of_their_mean_size": null}}}]}